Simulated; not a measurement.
{"material": "P4/mmm Sr₂Nb₅O₉(001) on F-43m TaRuSb(110)", "family": "metals on semiconductors and insulators", "design": {"substrate": "TaRuSb", "film": "Sr2Nb5O9", "fit": 1}, "method": "One abrupt interface between two stoichiometric slabs in vacuum, at 0 K, with the film strained to the substrate. Each crystal was relaxed beforehand in r²SCAN+rVV10 in VASP. The learned potential PET-MAD ranked its faces and endings, and with D3 chose the arrangement, and but for a ferromagnet set the film's thinning and inner displacements and each slab's far face, which DFT holds as they are. r²SCAN+rVV10 in our DFT code (PAW, 480 eV, dipole correction) relaxed up to 6 Å on each side of the interface, and the same atoms of each slab alone, for up to three pairs of endings. The values are those of the pair with the highest work of separation less what its two cuts cost in the potential. Band edges are those of the unstrained bulk crystals in HSE06, plus any spin–orbit shift from r²SCAN in VASP, lined up by the atoms' potentials in each slab's middle, and followed to the interface along any field there.", "check_against_measurements": {"summary": "The barriers were compared with published measurements on 249 pairs, whatever face was measured and with a pair's two barriers related by its measured gap, and were 0.45 eV off for electrons and 0.53 for holes (root mean square), with the largest misses on wide gaps. Their differences between two substrates under one metal beat predicting none, though for electrons only narrowly without the gaps of over 5 eV, but those between two metals on one substrate didn't: they were 0.44 eV off against 0.38, though 70% of those measured at 0.2 eV or more had the right sign. The works were compared with those of 62 pairs, mostly from liquid drops on ceramics or glass and then raised by 28% (the median by which the solid metals' calculated surface energies exceed their liquids' measured surface tensions), and were 0.76 J/m² too high on average, most of all on nitrides, SiC and diamond, and their differences were worse than predicting none (1.04 against 0.54 J/m²). The dipole is unchecked. Where two metals' barriers were calculated to differ by 0.65 eV or more, the measured difference was typically a third of that, so a ranking of metals is the calculation's, and may not hold in real contacts. The 25 electron barriers that were calculated at 0.6 eV or less, with 1.5 eV or more for holes, were 0.5 eV too low on average. About a fifth of the library was added after this comparison: most of its magnets, ordered alloys and semimetals, every crystal of over 24 atoms, and those with Pr, Nd or a noble gas. Eleven electron barriers with those metals, seven of them Cr's, were then 0.77 eV off, or 0.43 without Cr on BN, which was 2.2 eV too low. Three more were stopped unfinished.", "properties": {"electron barrier": {"bar": "missed, with an error in a change of substrate of 0.63 eV, against a bar of 0.40 and 1.31 for predicting no change", "least_change_taken_as_resolved": "0.65 eV"}, "hole barrier": {"bar": "missed, with an error in a change of substrate of 0.80 eV, against a bar of 0.40 and 1.71 for predicting no change", "least_change_taken_as_resolved": "0.8 eV"}}, "failed": {"a barrier's change between two metals on one substrate": "an error of 0.44 eV, against a bar of 0.40 and 0.38 for predicting no change", "work of separation": "an error in a change of 1.04 J/m², against a bar of 0.45 and 0.54 for predicting no change"}}, "known_limit": "Against measurements of liquid metals on crystals with a gap, this method's works of separation did worse than predicting no change. They are those of ideal, clean faces, and can be many times the measured ones, above all on diamond, SiC and nitrides. Where a line on other endings gives only their values, their warnings weren't printed. Such an ending may have a field, charge in its bands, next to no gap or rearranged atoms, as about half of those in a test of junctions did. Our DFT code often warns that a k-mesh, which is shifted off Γ, lacks the crystal's symmetry. For 107 bulk crystals with that warning, the HSE06 gaps were within 0.1 eV of VASP's. Its effect on the slabs is untested.", "warnings": ["Nothing tests whether the two crystals would react, or whether this interface could be grown. Other faces, endings or oxygen contents can give very different values."], "caution": "Some of these results are doubtful; see the notes after them.", "substrate": {"formula": "TaRuSb", "space_group": "F-43m", "lattice_lengths_A": [6.141, 6.141, 6.141], "face": "(110)", "cells_in_the_ending": 1, "outer_planes_before_relaxing": "TaRuSb, TaRuSb at 2.2 Å", "hse06_gap_eV": 1.25, "spin_orbit_coupling_included": true, "bare_ionisation_energy_eV": 4.77, "bare_electron_affinity_eV": 3.52}, "film": {"formula": "Sr2Nb5O9", "space_group": "P4/mmm", "lattice_lengths_A": [4.14, 4.14, 12.001], "face": "(001)", "cells_in_the_ending": 1, "outer_planes_before_relaxing": "SrO, NbO₂ at 2.0 Å", "bare_work_function_eV": 1.04}, "fit": "3 cells of Sr₂Nb₅O₉(001) on 2 of TaRuSb(110), with [100] along [1-10], in 53.3 Å² and 114 atoms; the film is strained by +4.9% and −1.1% in the plane and −0.9% along its normal", "values": {"electron_barrier_eV": 0.89, "hole_barrier_eV": 0.36, "work_of_separation_J_per_m2": 1.58, "shortest_distance_across_A": 2.0, "interface_dipole_eV": -3.37}, "standard_errors": {"work_of_separation_J_per_m2": 0.03, "electron_barrier_eV": 0.06, "hole_barrier_eV": 0.06, "interface_dipole_eV": 1.12, "shortest_distance_across_A": 0.07}, "definitions": {"electron_barrier_eV": "The substrate's conduction edge less the Fermi level.", "hole_barrier_eV": "The Fermi level less the substrate's valence edge.", "work_of_separation_J_per_m2": "The energy to part the interface into two relaxed slabs, with the film still strained.", "shortest_distance_across_A": "The shortest distance between an atom of the substrate and one of the film.", "interface_dipole_eV": "How far joining raises the film's levels against the substrate's, from where a common vacuum level puts them.", "standard_errors": "Rough allowances for tied endings, a field in a slab or charge in r²SCAN's bands. They aren't statistical, and leave out the method's own error."}, "search": ["the learned potential PET-MAD, with D3's dispersion, relaxed 32 placings of 2 pairs of endings, and has a work of separation of 1.86 J/m² for this one", "TaRuSb ends, before relaxing and in one cell of its face, in TaRuSb, TaRuSb at 2.2 Å", "Sr₂Nb₅O₉ ends, before relaxing and in one cell of its face, in SrO, NbO₂ at 2.0 Å"], "other_endings": ["in the same DFT with Sr₂Nb₅O₉ ending in NbO₂, Nb₂O at 2.1 Å, which ranks 0.04 J/m² behind: electron barrier 0.77 eV, hole barrier 0.48 eV, dipole −1.14 eV and work of separation 1.53 J/m²", "another pair of endings ties with the first, in this ranking or in the potential's alone, so its values could have come first"], "bonding": "shortest distance across 2.00 Å (O–Ta, the film's atom first); contacts within 1.17 times their covalent radii and 0.7 Å of both atoms' shortest: O–Ta 3.8 per nm² at 2.00–2.02 Å, Sr–Ru 5.6 per nm² at 2.84–3.80 Å, Sr–Sb 3.8 per nm² at 3.34–3.37 Å", "structure": {"cell_A": [[4.342, 0.0, 0.0], [0.0, 12.281, 0.0], [0.0, 0.0, 48.0]], "symbols": "Ta Ru Sb Ta Ru Sb Ta Ru Sb Ta Ru Sb Ta Ru Sb Ta Ru Sb Ta Ru Sb Ta Ru Sb Ta Ru Sb Ta Ru Sb Ta Ru Sb Ta Ru Sb Ta Ru Sb Ta Ru Sb Ta Ru Sb Ta Ru Sb Ta Ru Sb Ta Ru Sb Ta Ru Sb Ta Ru Sb Ta Ru Sb Ta Ru Sb O O Nb Nb Nb O Nb O O Sr O Nb O O O Sr O O Nb Nb Nb O Nb O O Sr O Nb O O O Sr O O Nb Nb Nb O Nb O O Sr O Nb O O O Sr", "substrate_atoms": 66, "positions_from_the_learned_potential_A": [[0.0, 12.28, 7.22], [2.18, 4.65, 7.21], [0.0, 2.97, 6.9], [2.17, 3.09, 9.19], [4.34, 1.5, 9.26], [2.17, 0.02, 9.31], [0.0, 12.27, 11.44], [2.17, 4.61, 11.43], [0.0, 3.07, 11.4], [2.17, 3.07, 13.58], [0.0, 1.54, 13.58], [2.17, 0.0, 13.58], [0.0, 0.0, 15.75], [2.17, 4.61, 15.75], [0.0, 3.07, 15.75], [2.17, 3.07, 17.93], [0.0, 1.54, 17.93], [2.17, 0.0, 17.93], [0.0, 0.0, 20.1], [2.17, 4.61, 20.1], [0.0, 3.07, 20.1], [2.17, 3.07, 22.27], [0.0, 1.54, 22.27], [2.17, 0.0, 22.27], [4.34, 12.27, 24.44], [2.17, 4.6, 24.41], [4.34, 3.07, 24.42], [2.17, 3.03, 26.54], [4.34, 1.5, 26.53], [2.17, 0.01, 26.61], [4.33, 12.21, 28.93], [2.16, 4.55, 28.59], [4.33, 2.93, 28.73], [0.0, 6.14, 7.22], [2.18, 10.79, 7.21], [0.0, 9.11, 6.9], [2.17, 9.23, 9.19], [4.34, 7.64, 9.26], [2.17, 6.16, 9.31], [0.0, 6.13, 11.44], [2.17, 10.75, 11.43], [0.0, 9.21, 11.4], [2.17, 9.21, 13.58], [0.0, 7.68, 13.58], [2.17, 6.14, 13.58], [0.0, 6.14, 15.75], [2.17, 10.75, 15.75], [0.0, 9.21, 15.75], [2.17, 9.21, 17.93], [0.0, 7.68, 17.93], [2.17, 6.14, 17.93], [0.0, 6.14, 20.1], [2.17, 10.75, 20.1], [0.0, 9.21, 20.1], [2.17, 9.21, 22.27], [0.0, 7.68, 22.27], [2.17, 6.14, 22.27], [4.34, 6.14, 24.44], [2.17, 10.74, 24.43], [0.0, 9.21, 24.43], [2.18, 9.18, 26.59], [4.34, 7.64, 26.55], [2.17, 6.16, 26.6], [4.33, 5.87, 28.91], [2.17, 10.73, 28.64], [0.02, 9.09, 28.78], [2.03, 5.12, 41.06], [4.2, 7.17, 41.1], [4.22, 5.12, 40.95], [2.04, 5.11, 39.04], [4.21, 7.16, 39.02], [2.04, 7.16, 38.92], [4.21, 5.11, 37.02], [2.04, 5.11, 36.86], [4.21, 7.16, 36.85], [2.17, 7.14, 35.15], [4.24, 4.91, 34.84], [4.3, 5.17, 32.93], [2.12, 5.15, 32.86], [4.3, 7.17, 33.32], [4.3, 5.85, 30.94], [2.16, 7.3, 31.24], [2.03, 1.02, 41.06], [4.2, 3.07, 41.1], [4.22, 1.03, 40.95], [2.04, 1.02, 39.04], [4.21, 3.06, 39.02], [2.04, 3.07, 38.92], [4.21, 1.02, 37.02], [2.04, 1.02, 36.86], [4.21, 3.07, 36.85], [2.05, 3.07, 35.19], [4.26, 1.21, 34.86], [4.31, 0.99, 32.96], [2.13, 1.01, 32.92], [4.31, 3.07, 32.62], [4.31, 0.4, 30.9], [2.14, 3.03, 31.31], [2.03, 9.21, 41.06], [4.2, 11.26, 41.1], [4.22, 9.22, 40.95], [2.04, 9.21, 39.04], [4.21, 11.25, 39.02], [2.04, 11.26, 38.92], [4.21, 9.21, 37.02], [2.04, 9.21, 36.86], [4.21, 11.26, 36.85], [2.12, 11.24, 35.21], [3.88, 9.26, 35.06], [4.34, 9.18, 33.22], [1.93, 9.17, 33.26], [4.32, 11.25, 33.25], [3.85, 9.19, 31.45], [2.18, 11.13, 31.5]], "relaxed_positions_A": [[0.0, 12.28, 7.22], [2.18, 4.65, 7.21], [0.0, 2.97, 6.9], [2.17, 3.09, 9.19], [4.34, 1.5, 9.26], [2.17, 0.02, 9.31], [0.0, 12.27, 11.44], [2.17, 4.61, 11.43], [0.0, 3.07, 11.4], [2.17, 3.07, 13.58], [0.0, 1.54, 13.58], [2.17, 0.0, 13.58], [0.0, 0.0, 15.75], [2.17, 4.61, 15.75], [0.0, 3.07, 15.75], [2.17, 3.07, 17.93], [0.0, 1.54, 17.93], [2.17, 0.0, 17.93], [0.0, 0.0, 20.1], [2.17, 4.61, 20.1], [0.0, 3.07, 20.1], [2.17, 3.07, 22.27], [0.0, 1.54, 22.27], [2.17, 0.0, 22.27], [4.34, 12.28, 24.45], [2.17, 4.6, 24.43], [4.34, 3.07, 24.43], [2.16, 3.07, 26.59], [4.34, 1.51, 26.59], [2.17, 0.03, 26.61], [4.33, 12.24, 28.93], [2.16, 4.61, 28.59], [4.33, 2.98, 28.77], [0.0, 6.14, 7.22], [2.18, 10.79, 7.21], [0.0, 9.11, 6.9], [2.17, 9.23, 9.19], [4.34, 7.64, 9.26], [2.17, 6.16, 9.31], [0.0, 6.13, 11.44], [2.17, 10.75, 11.43], [0.0, 9.21, 11.4], [2.17, 9.21, 13.58], [0.0, 7.68, 13.58], [2.17, 6.14, 13.58], [0.0, 6.14, 15.75], [2.17, 10.75, 15.75], [0.0, 9.21, 15.75], [2.17, 9.21, 17.93], [0.0, 7.68, 17.93], [2.17, 6.14, 17.93], [0.0, 6.14, 20.1], [2.17, 10.75, 20.1], [0.0, 9.21, 20.1], [2.17, 9.21, 22.27], [0.0, 7.68, 22.27], [2.17, 6.14, 22.27], [4.34, 6.14, 24.43], [2.17, 10.75, 24.44], [0.0, 9.22, 24.43], [2.18, 9.21, 26.63], [4.35, 7.66, 26.55], [2.18, 6.19, 26.57], [4.33, 5.94, 28.91], [2.17, 10.75, 28.68], [0.03, 9.07, 28.79], [2.03, 5.12, 41.07], [4.2, 7.17, 41.1], [4.22, 5.13, 40.96], [2.03, 5.12, 39.05], [4.21, 7.16, 39.03], [2.04, 7.16, 38.93], [4.21, 5.12, 37.03], [2.04, 5.12, 36.86], [4.21, 7.16, 36.86], [2.15, 7.16, 35.17], [4.24, 4.93, 34.86], [4.29, 5.16, 32.95], [2.11, 5.15, 32.87], [4.27, 7.17, 33.29], [4.3, 5.83, 30.91], [2.18, 7.34, 31.23], [2.03, 1.02, 41.07], [4.2, 3.08, 41.1], [4.22, 1.03, 40.96], [2.03, 1.02, 39.05], [4.21, 3.07, 39.03], [2.04, 3.07, 38.93], [4.21, 1.02, 37.03], [2.04, 1.02, 36.86], [4.21, 3.07, 36.86], [2.04, 3.07, 35.24], [4.25, 1.21, 34.89], [4.3, 0.99, 32.99], [2.12, 1.01, 32.94], [4.31, 3.07, 32.63], [4.3, 0.38, 30.91], [2.14, 3.0, 31.33], [2.03, 9.21, 41.07], [4.2, 11.26, 41.1], [4.22, 9.22, 40.96], [2.03, 9.21, 39.05], [4.21, 11.26, 39.03], [2.04, 11.26, 38.93], [4.21, 9.21, 37.03], [2.04, 9.21, 36.86], [4.21, 11.26, 36.86], [2.12, 11.24, 35.22], [3.9, 9.23, 35.06], [4.33, 9.19, 33.22], [1.92, 9.18, 33.27], [4.31, 11.26, 33.29], [3.81, 9.24, 31.46], [2.17, 11.15, 31.49]], "largest_force_eV_per_A": 0.04}, "notes_on_the_results": {"warnings": ["Alone, the slab of TaRuSb has states deep in its gap, as a face that isn't fully reconstructed does. Its bare levels, the dipole and the work may therefore be far from a real surface's."]}, "run_times": ["structure search with the learned potential PET-MAD and D3 (114 atoms): 150 s on 16 vCPUs (Intel Xeon).", "r²SCAN+rVV10 potentials and edges of a bulk crystal in our DFT code (3 atoms): 5 s on 16 vCPUs (AMD EPYC).", "HSE06 band edges of a bulk crystal in our DFT code (3 atoms): 8 s on 16 vCPUs (AMD EPYC).", "r²SCAN+rVV10 relaxation of a slab in our DFT code, 4 runs (48 to 114 atoms): 31 to 332 s each on 16 vCPUs (AMD EPYC).", "r²SCAN+rVV10 single point of a slab in our DFT code (114 atoms): 259 s on 60 vCPUs (AMD EPYC).", "r²SCAN+rVV10 single point of a slab in our DFT code, 2 runs (48 to 66 atoms): 44 to 112 s each on 16 vCPUs (AMD EPYC).", "r²SCAN+rVV10 relaxation of a slab in our DFT code (114 atoms): 3,841 s on 16 vCPUs (AMD EPYC).", "r²SCAN+rVV10 single point of a slab in our DFT code (114 atoms): 1,277 s on 60 vCPUs (AMD EPYC).", "r²SCAN+rVV10 single point of a slab in our DFT code (48 atoms): 129 s on 16 vCPUs (Intel Xeon)."]}